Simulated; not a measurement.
{"series": "Adsorption of single atoms on chlorinated α-Al₂O₃(0001), with 5.1 terminal Cl and 5.1 bridging OH per nm²", "what_changes": "the element", "about": "These values are gathered from the members' own records, and the series may have further members that aren't given here. A pair of members is compared in the methods that have both. The methods disagree on it if two put it in opposite orders, each by more than any stated margin, and it's otherwise too close to tell if one is within that margin. Signs are counted likewise. A percentage is null where the mean size is within the margin. Agreement between methods doesn't show that they're right.", "quantities": [{"quantity": "adsorption energy, in eV", "methods_and_checks": ["Plane-wave PAW DFT, with one adsorbate in a periodic slab's cell. A learned potential proposed the poses, r²SCAN+rVV10 relaxed the best, and the other functionals took its lowest structure, which they relaxed again on metals and left as it was elsewhere, so another form may be lower in them. Each value is for the lowest structure found in which the adsorbate stays whole, counted from the clean slab and the free adsorbate, and is negative for binding. A member that reacted in every start, or in effect in its lowest structure, is missing. Reactions weren't searched for and no barrier was calculated, so a member with no remark on a lower product may be only metastable too. Members can also differ in their cell, as each one's coverage shows, and unlike surfaces in their slab's thickness and in how fully they're ended."], "members": [{"member": "H", "note": "0.7 per nm²; H partly bonded to the surface's Al at 2.22 Å, reaching below the outermost atoms; its class is unchecked against measurements", "r²SCAN+rVV10": -0.22, "rev-vdW-DF2": -0.27, "RPBE-D3": -0.14, "HSE06-D3": -0.07, "ωB97M-V": 0.08}, {"member": "N", "note": "0.7 per nm²; hydrogen-bonded; the search also met a lower product of a reaction, at -1.89 eV in r²SCAN+rVV10; its class is unchecked against measurements", "r²SCAN+rVV10": -0.08, "rev-vdW-DF2": -0.11, "RPBE-D3": -0.04, "HSE06-D3": -0.02, "ωB97M-V": -0.04}, {"member": "O", "note": "0.7 per nm²; O bonded to the surface's Al at 1.87 Å, with 3 Al–O bonds of the slab opened, reaching below the outermost atoms; the search also met a lower product of a reaction, at -2.52 eV in r²SCAN+rVV10; its class is unchecked against measurements", "r²SCAN+rVV10": -1.71, "rev-vdW-DF2": -2.08, "RPBE-D3": -1.69, "HSE06-D3": -1.47, "ωB97M-V": -1.6}, {"member": "F", "note": "0.7 per nm²; F bonded to the surface's Al at 1.73 Å, hydrogen-bonded, reaching below the outermost atoms; the search also met a lower product of a reaction, at -2.43 eV in r²SCAN+rVV10; its class is unchecked against measurements; its own record has a doubt", "r²SCAN+rVV10": -2.09, "rev-vdW-DF2": -2.41, "RPBE-D3": -1.97, "HSE06-D3": -1.75, "ωB97M-V": -1.75}, {"member": "Cl", "note": "0.7 per nm²; Cl partly bonded to the surface's Cl at 2.69 Å, hydrogen-bonded; its class is unchecked against measurements", "r²SCAN+rVV10": -0.85, "rev-vdW-DF2": -0.96, "RPBE-D3": -0.7, "HSE06-D3": -0.72, "ωB97M-V": -0.47}], "agreement": {"margin": 0.05, "all methods": {"on_each_member's_sign": {"agree": 3, "disagree": 1, "too_close_to_tell": 1}, "on_each_pair's_order": {"agree": 9, "disagree": 1}}, "rev-vdW-DF2 against r²SCAN+rVV10": {"on_each_member's_sign": {"agree": 5, "disagree": 0}, "on_each_pair's_order": {"agree": 10, "disagree": 0}, "mean_difference": -0.176, "mean_absolute_difference_as_percent_of_the_mean_size": 17.8, "mean_absolute_difference_in_changes_between_members_as_percent_of_their_mean_size": 17.2}, "RPBE-D3 against r²SCAN+rVV10": {"on_each_member's_sign": {"agree": 4, "disagree": 0, "too_close_to_tell": 1}, "on_each_pair's_order": {"agree": 10, "disagree": 0}, "mean_difference": 0.082, "mean_absolute_difference_as_percent_of_the_mean_size": 8.3, "mean_absolute_difference_in_changes_between_members_as_percent_of_their_mean_size": 6.2}, "HSE06-D3 against r²SCAN+rVV10": {"on_each_member's_sign": {"agree": 4, "disagree": 0, "too_close_to_tell": 1}, "on_each_pair's_order": {"agree": 9, "disagree": 0, "too_close_to_tell": 1}, "mean_difference": 0.184, "mean_absolute_difference_as_percent_of_the_mean_size": 18.6, "mean_absolute_difference_in_changes_between_members_as_percent_of_their_mean_size": 12.2}, "ωB97M-V against r²SCAN+rVV10": {"on_each_member's_sign": {"agree": 3, "disagree": 1, "too_close_to_tell": 1}, "on_each_pair's_order": {"agree": 9, "disagree": 1}, "mean_difference": 0.234, "mean_absolute_difference_as_percent_of_the_mean_size": 23.6, "mean_absolute_difference_in_changes_between_members_as_percent_of_their_mean_size": 16.5}}}]}